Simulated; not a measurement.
{"formula": "HfTa2Ir9", "space_group": "P4/mmm", "property": "Bader charges", "method": {"name": "r²SCAN, with Bader's analysis of the density", "program": "our DFT code", "known_error": "In our tests on over 100 crystals, our DFT code's and VASP's mean charges of an element differed by 0.01 e in the median, and by about 0.3 e at most, in perchlorates, where our DFT code's match a calculation with all the electrons."}, "notes": ["Sites are numbered by element in the order of the structure's list, and are given only where an element's atoms differ by 0.05 e or more.", "A Bader charge is not an oxidation state: in a salt it's usually smaller, and in an alloy it also counts how the atoms share the space.", "Our own script averages the atoms' charges, and gives any maximum of the density on a bond between two like atoms of a non-metal or metalloid to those atoms.", "Electrons between the atoms, as in an electride, count as an atom's unless the density has a maximum there.", "The values leave out spin–orbit coupling."], "values": {"mean_charges_e": {"Hf": 1.91, "Ta": 1.8, "Ir": -0.61}, "charges_of_unlike_sites_e": {"Ir1": -0.69, "Ir2": -0.59, "Ir3": -0.57, "Ir4": -0.62}, "mean_basin_volumes_Å3": {"Hf": 10.8, "Ta": 11.1, "Ir": 16.3}}, "structure": {"cell": {"a": 3.911, "c": 11.746}, "sites": [["Hf", "1a", 0, 0, 0], ["Ta", "2g", 0, 0, 0.3326], ["Ir", "1c", 0.5, 0.5, 0], ["Ir", "2e", 0, 0.5, 0.5], ["Ir", "2h", 0.5, 0.5, 0.3352], ["Ir", "4i", 0, 0.5, 0.1716]], "relaxed_in": "r²SCAN", "starting_structure": "a guess, made by putting other elements into another crystal's structure, and relaxing or resizing it with learned potentials"}, "ground_state": {"method": "r²SCAN", "program": "our DFT code", "energy_above_hull_meV_per_atom": 0, "magnetic_order": "none"}, "run_times": {"this_property": ["Our DFT code, r²SCAN single point with Bader charges (12 atoms, 486 k-points): 40 s on 4 vCPUs (AMD EPYC)."]}}